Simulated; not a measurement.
{"material": "Fm-3m PbTe(110) on Pm-3m KMgH₃(110)", "family": "junctions of semiconductors and insulators", "design": {"substrate": "KMgH3", "film": "PbTe", "fit": 1}, "method": "One abrupt interface between two stoichiometric slabs in vacuum, at 0 K, with the film strained to the substrate. Indices are on the axes of each space group's standard setting. Each crystal was relaxed beforehand in r²SCAN+rVV10 in VASP. The learned potential PET-MAD ranked its faces and endings, and with D3 chose the arrangement, and but for magnetic metals and some other magnets set the film's thinning and inner displacements and each slab's far face, which DFT holds as they are. r²SCAN+rVV10 in our DFT code (PAW, 480 eV, dipole correction) relaxed up to 6 Å on each side of the interface, and the same atoms of each slab alone, for up to three pairs of endings. The values are those of the pair with the highest work of separation less the cost of its two cuts, which is the potential's less what the bare slabs gain in DFT. Band edges are those of the unstrained bulk crystals in HSE06, plus any spin–orbit shift, lined up by the atoms' potentials in each slab's middle, and followed to the interface along any field there. The spin–orbit shifts of PbTe are HSE06's own, on that build. They're how far the whole zone's edges move, against the mean potential, when the coupling is turned on.", "check_against_measurements": {"summary": "The valence offsets were compared with published measurements on 103 pairs, whatever face was measured, and the conduction offsets on 40, many of them derived from measured gaps. They were 0.91 and 0.93 eV off (root mean square). Half of the valence offsets were within 0.38 eV, but 19 missed by over 1 eV, and the worst by 3.9 eV. Sorted afterwards, those with a face that is said to be made neutral by a partly filled plane, or with a warning of a field, did no better than predicting no change, and those with a gap of over 6 eV were about 1.2 eV off. The work and the dipole are unchecked. About a fifth of the library was added after this comparison: most of its magnets, ordered alloys and semimetals, every crystal of over 24 atoms, and those with Pr, Nd or a noble gas.", "properties": {"valence offset": {"bar": "missed, with a mean error in a change of 0.92 eV, against a bar of 0.35 and 1.76 for predicting no change", "least_change_taken_as_resolved": "0.95 eV"}, "conduction offset": {"bar": "missed, with a mean error in a change of 0.70 eV, against a bar of 0.35 and 1.42 for predicting no change", "least_change_taken_as_resolved": "0.95 eV"}}}, "known_limit": "Our DFT code often warns that a k-mesh, which is shifted off Γ, lacks the crystal's symmetry. For 107 bulk crystals with that warning, the HSE06 gaps were within 0.1 eV of VASP's. Its effect on the slabs is untested.", "warnings": ["Nothing tests how far the two crystals would react in time, or whether this interface could be grown. Other faces, endings or oxygen contents can give very different values."], "caution": "Some of these results are doubtful; see the notes after them.", "substrate": {"formula": "KMgH3", "space_group": "Pm-3m", "lattice_lengths_A": [3.974, 3.974, 3.974], "face": "(110)", "cells_in_the_ending": 1, "outer_planes_before_relaxing": "H, KMgH at 1.4 Å, H₂ at 2.8 Å (the cut goes through a plane of H₂, and leaves it partly filled, with H)", "on_the_relaxed_bare_face": "each element's outermost atom lies at a depth of 0.0 Å for H, 1.0 Å for K and 1.4 Å for Mg", "hse06_gap_eV": 3.62, "r2scan_rvv10_gap_without_spin_orbit_coupling_eV": 3.22, "spin_orbit_coupling_included": false, "bare_ionisation_energy_eV": 5.9, "bare_electron_affinity_eV": 2.28}, "film": {"formula": "PbTe", "space_group": "Fm-3m", "lattice_lengths_A": [6.508, 6.508, 6.508], "face": "(110)", "cells_in_the_ending": 1, "outer_planes_before_relaxing": "PbTe, PbTe at 2.3 Å", "on_the_relaxed_bare_face": "each element's outermost atom lies at a depth of 0.0 Å for Te and 0.2 Å for Pb", "note": "The lattice lengths are the unstrained crystal's, and the bare levels the strained film's.", "hse06_gap_eV": 0.2, "r2scan_rvv10_gap_without_spin_orbit_coupling_eV": 1.03, "spin_orbit_coupling_included": true, "bare_ionisation_energy_eV": 4.75, "bare_electron_affinity_eV": 4.54}, "fit": "3 cells of PbTe(110) on 4 of KMgH₃(110), with [1-1-2] along [001], in 89.3 Å² and 200 atoms; the film is strained by −0.3% and −0.3% in the plane and +0.3% along its normal", "values": {"valence_offset_eV": 1.85, "conduction_offset_eV": -1.57, "work_of_separation_J_per_m2": 0.56, "shortest_distance_across_A": 2.24, "interface_dipole_eV": 0.69, "alignment": "straddling (type I), with the lower conduction edge in PbTe and the higher valence edge in PbTe"}, "standard_errors": {}, "definitions": {"valence_offset_eV": "The film's valence edge less the substrate's.", "conduction_offset_eV": "The film's conduction edge less the substrate's.", "work_of_separation_J_per_m2": "The energy to part the interface into two relaxed slabs, with the film still strained.", "shortest_distance_across_A": "The shortest distance between an atom of the substrate and one of the film.", "interface_dipole_eV": "How far joining raises the film's levels against the substrate's, from where a common vacuum level puts them."}, "search": ["the learned potential PET-MAD, with D3's dispersion, relaxed 32 placings, and has a work of separation of 0.61 J/m² for this one", "KMgH₃ ends, before relaxing and in one cell of its face, in H, KMgH at 1.4 Å, H₂ at 2.8 Å (the cut goes through a plane of H₂, and leaves it partly filled, with H)", "PbTe ends, before relaxing and in one cell of its face, in PbTe, PbTe at 2.3 Å"], "other_endings": [], "bonding": "shortest distance across 2.24 Å (Pb–H, the film's atom first); contacts within 1.17 times their covalent radii and 0.7 Å of both atoms' shortest: Te–Mg 1.1 per nm² at 3.14 Å, Te–K 5.6 per nm² at 3.27–3.70 Å", "structure": {"cell_A": [[7.947, 0.0, 0.0], [0.0, 11.239, 0.0], [0.0, 0.0, 56.0]], "symbols": "H K Mg H H H K Mg H H H K Mg H H H K Mg H H H K Mg H H H K Mg H H H K Mg H H H K Mg H H H K Mg H H H K Mg H H H K Mg H H H K Mg H H H K Mg H H H K Mg H H H K Mg H H H K Mg H H H K Mg H H H K Mg H H H K Mg H H H K Mg H H H K Mg H H H K Mg H H H K Mg H H H K Mg H H H K Mg H H H K Mg H H H K Mg H H H K Mg H H Pb Te Pb Te Pb Te Pb Te Pb Te Pb Te Pb Te Pb Te Pb Te Pb Te Pb Te Pb Te Pb Te Pb Te Pb Te Pb Te Pb Te Pb Te Pb Te Pb Te Pb Te Pb Te Pb Te Pb Te Pb Te Pb Te Pb Te Pb Te Pb Te Pb Te", "substrate_atoms": 140, "positions_from_the_learned_potential_A": [[1.99, 4.11, 7.1], [7.95, 11.14, 8.12], [1.99, 2.91, 8.46], [7.94, 2.63, 8.45], [1.98, 1.32, 9.64], [1.98, 4.16, 9.88], [7.95, 2.78, 11.17], [1.99, 11.23, 11.13], [7.95, 0.01, 11.15], [1.99, 4.21, 12.55], [1.99, 1.4, 12.55], [0.0, 0.0, 13.96], [1.99, 2.81, 13.96], [0.0, 2.81, 13.96], [1.99, 1.4, 15.36], [1.99, 4.21, 15.36], [0.0, 2.81, 16.77], [1.99, 0.0, 16.77], [0.0, 0.0, 16.77], [1.99, 4.21, 18.17], [1.99, 1.4, 18.17], [0.0, 0.0, 19.58], [1.99, 2.81, 19.58], [0.0, 2.81, 19.58], [1.99, 1.4, 21.01], [1.99, 4.23, 20.95], [0.02, 2.8, 22.26], [2.0, 11.22, 22.41], [7.95, 11.24, 22.42], [1.99, 4.19, 23.62], [2.06, 1.33, 23.86], [7.87, 11.2, 25.12], [1.98, 2.9, 24.98], [0.06, 2.62, 24.84], [1.71, 4.22, 26.25], [1.99, 9.73, 7.1], [7.95, 5.52, 8.12], [1.99, 8.53, 8.46], [7.94, 8.25, 8.45], [1.98, 6.94, 9.64], [1.98, 9.78, 9.88], [7.95, 8.4, 11.17], [1.99, 5.61, 11.13], [7.95, 5.62, 11.15], [1.99, 9.83, 12.55], [1.99, 7.02, 12.55], [0.0, 5.62, 13.96], [1.99, 8.43, 13.96], [0.0, 8.43, 13.96], [1.99, 7.02, 15.36], [1.99, 9.83, 15.36], [0.0, 8.43, 16.77], [1.99, 5.62, 16.77], [0.0, 5.62, 16.77], [1.99, 9.83, 18.17], [1.99, 7.02, 18.17], [0.0, 5.62, 19.58], [1.99, 8.43, 19.58], [0.0, 8.43, 19.58], [1.99, 7.04, 20.99], [1.98, 9.82, 21.02], [7.95, 8.43, 22.41], [2.01, 5.63, 22.35], [7.93, 5.65, 22.37], [2.0, 9.83, 23.93], [1.99, 7.0, 23.82], [7.94, 5.6, 25.05], [1.94, 8.31, 25.27], [0.0, 8.46, 25.14], [2.0, 6.92, 26.63], [5.96, 4.11, 7.1], [3.97, 11.14, 8.12], [5.96, 2.91, 8.46], [3.97, 2.63, 8.45], [5.96, 1.32, 9.64], [5.96, 4.16, 9.88], [3.97, 2.78, 11.17], [5.96, 11.23, 11.13], [3.97, 0.01, 11.15], [5.96, 4.21, 12.55], [5.96, 1.4, 12.55], [3.97, 0.0, 13.96], [5.96, 2.81, 13.96], [3.97, 2.81, 13.96], [5.96, 1.4, 15.36], [5.96, 4.21, 15.36], [3.97, 2.81, 16.77], [5.96, 0.0, 16.77], [3.97, 0.0, 16.77], [5.96, 4.21, 18.17], [5.96, 1.4, 18.17], [3.97, 0.0, 19.58], [5.96, 2.81, 19.58], [3.97, 2.81, 19.58], [5.96, 1.41, 21.0], [5.96, 4.22, 20.99], [3.97, 2.81, 22.32], [5.94, 11.21, 22.37], [3.97, 11.23, 22.41], [5.99, 4.26, 23.76], [5.92, 1.33, 23.83], [3.92, 0.06, 25.31], [6.04, 2.84, 24.95], [4.01, 2.82, 25.02], [6.52, 3.41, 26.64], [5.96, 9.73, 7.1], [3.97, 5.52, 8.12], [5.96, 8.53, 8.46], [3.97, 8.25, 8.45], [5.96, 6.94, 9.64], [5.96, 9.78, 9.88], [3.97, 8.4, 11.17], [5.96, 5.61, 11.13], [3.97, 5.62, 11.15], [5.96, 9.83, 12.55], [5.96, 7.02, 12.55], [3.97, 5.62, 13.96], [5.96, 8.43, 13.96], [3.97, 8.43, 13.96], [5.96, 7.02, 15.36], [5.96, 9.83, 15.36], [3.97, 8.43, 16.77], [5.96, 5.62, 16.77], [3.97, 5.62, 16.77], [5.96, 9.83, 18.17], [5.96, 7.02, 18.17], [3.97, 5.62, 19.58], [5.96, 8.43, 19.58], [3.97, 8.43, 19.58], [5.95, 7.05, 21.01], [5.96, 9.83, 20.99], [3.96, 8.42, 22.45], [5.94, 5.65, 22.37], [3.99, 5.63, 22.39], [5.92, 9.83, 23.81], [5.92, 7.01, 23.93], [4.02, 5.55, 25.49], [5.98, 8.51, 25.29], [3.93, 8.4, 25.34], [5.72, 9.91, 26.59], [5.32, 5.1, 48.73], [0.02, 3.23, 48.9], [1.35, 5.1, 46.8], [3.99, 3.22, 46.67], [5.31, 5.1, 44.24], [0.02, 3.23, 44.24], [6.64, 1.35, 41.94], [3.99, 3.23, 41.94], [5.31, 5.1, 39.63], [2.67, 6.97, 39.63], [1.34, 5.1, 37.32], [3.99, 3.23, 37.32], [5.31, 5.1, 35.01], [0.02, 3.23, 35.01], [1.34, 5.1, 32.7], [3.99, 3.23, 32.7], [5.29, 5.1, 30.31], [2.73, 7.04, 30.46], [1.44, 5.35, 28.14], [3.89, 3.17, 28.28], [0.02, 8.84, 48.73], [2.66, 6.97, 48.9], [3.99, 8.85, 46.8], [6.64, 6.97, 46.67], [0.02, 8.85, 44.24], [2.67, 6.97, 44.24], [1.34, 5.1, 41.94], [6.64, 6.97, 41.94], [0.02, 8.85, 39.63], [5.31, 10.72, 39.63], [3.99, 8.85, 37.32], [6.64, 6.97, 37.32], [0.02, 8.85, 35.01], [2.67, 6.97, 35.01], [3.99, 8.85, 32.7], [6.64, 6.97, 32.7], [0.08, 8.87, 30.11], [5.37, 10.73, 30.37], [4.22, 8.93, 28.21], [6.58, 6.83, 27.94], [2.67, 1.35, 48.73], [5.31, 10.72, 48.9], [6.64, 1.36, 46.8], [1.34, 10.72, 46.67], [2.67, 1.35, 44.24], [5.31, 10.72, 44.24], [3.99, 8.85, 41.94], [1.34, 10.72, 41.94], [2.67, 1.35, 39.63], [0.02, 3.23, 39.63], [6.64, 1.35, 37.32], [1.34, 10.72, 37.32], [2.67, 1.35, 35.01], [5.31, 10.72, 35.01], [6.64, 1.35, 32.7], [1.34, 10.72, 32.7], [2.64, 1.27, 30.29], [7.94, 3.19, 30.31], [6.51, 1.76, 28.08], [1.56, 10.62, 27.92]], "relaxed_positions_A": [[1.99, 4.11, 7.1], [7.95, 11.14, 8.12], [1.99, 2.91, 8.46], [7.94, 2.63, 8.45], [1.98, 1.32, 9.64], [1.98, 4.16, 9.88], [7.95, 2.78, 11.17], [1.99, 11.23, 11.13], [7.95, 0.01, 11.15], [1.99, 4.21, 12.55], [1.99, 1.4, 12.55], [0.0, 0.0, 13.96], [1.99, 2.81, 13.96], [0.0, 2.81, 13.96], [1.99, 1.4, 15.36], [1.99, 4.21, 15.36], [0.0, 2.81, 16.77], [1.99, 0.0, 16.77], [0.0, 0.0, 16.77], [1.99, 4.21, 18.17], [1.99, 1.4, 18.17], [0.0, 0.0, 19.58], [1.99, 2.81, 19.58], [0.0, 2.81, 19.58], [1.99, 1.4, 21.0], [1.99, 4.24, 20.93], [0.02, 2.81, 22.27], [2.0, 11.21, 22.43], [7.95, 11.23, 22.41], [1.99, 4.18, 23.59], [2.06, 1.34, 23.85], [7.86, 11.2, 25.14], [1.98, 2.91, 24.98], [0.06, 2.63, 24.81], [1.69, 4.17, 26.28], [1.99, 9.73, 7.1], [7.95, 5.52, 8.12], [1.99, 8.53, 8.46], [7.94, 8.25, 8.45], [1.98, 6.94, 9.64], [1.98, 9.78, 9.88], [7.95, 8.4, 11.17], [1.99, 5.61, 11.13], [7.95, 5.62, 11.15], [1.99, 9.83, 12.55], [1.99, 7.02, 12.55], [0.0, 5.62, 13.96], [1.99, 8.43, 13.96], [0.0, 8.43, 13.96], [1.99, 7.02, 15.36], [1.99, 9.83, 15.36], [0.0, 8.43, 16.77], [1.99, 5.62, 16.77], [0.0, 5.62, 16.77], [1.99, 9.83, 18.17], [1.99, 7.02, 18.17], [0.0, 5.62, 19.58], [1.99, 8.43, 19.58], [0.0, 8.43, 19.58], [1.99, 7.04, 20.98], [1.98, 9.82, 21.01], [7.95, 8.43, 22.44], [2.01, 5.64, 22.38], [7.93, 5.65, 22.37], [2.0, 9.84, 23.93], [1.99, 7.0, 23.83], [7.94, 5.58, 25.09], [1.93, 8.32, 25.36], [-0.0, 8.46, 25.14], [1.99, 6.87, 26.65], [5.96, 4.11, 7.1], [3.97, 11.14, 8.12], [5.96, 2.91, 8.46], [3.97, 2.63, 8.45], [5.96, 1.32, 9.64], [5.96, 4.16, 9.88], [3.97, 2.78, 11.17], [5.96, 11.23, 11.13], [3.97, 0.01, 11.15], [5.96, 4.21, 12.55], [5.96, 1.4, 12.55], [3.97, 0.0, 13.96], [5.96, 2.81, 13.96], [3.97, 2.81, 13.96], [5.96, 1.4, 15.36], [5.96, 4.21, 15.36], [3.97, 2.81, 16.77], [5.96, 0.0, 16.77], [3.97, 0.0, 16.77], [5.96, 4.21, 18.17], [5.96, 1.4, 18.17], [3.97, 0.0, 19.58], [5.96, 2.81, 19.58], [3.97, 2.81, 19.58], [5.96, 1.4, 21.0], [5.96, 4.22, 20.97], [3.97, 2.81, 22.33], [5.93, 11.2, 22.4], [3.97, 11.22, 22.39], [5.99, 4.25, 23.74], [5.91, 1.31, 23.85], [3.92, 0.05, 25.33], [6.03, 2.85, 24.96], [4.0, 2.81, 24.98], [6.49, 3.43, 26.63], [5.96, 9.73, 7.1], [3.97, 5.52, 8.12], [5.96, 8.53, 8.46], [3.97, 8.25, 8.45], [5.96, 6.94, 9.64], [5.96, 9.78, 9.88], [3.97, 8.4, 11.17], [5.96, 5.61, 11.13], [3.97, 5.62, 11.15], [5.96, 9.83, 12.55], [5.96, 7.02, 12.55], [3.97, 5.62, 13.96], [5.96, 8.43, 13.96], [3.97, 8.43, 13.96], [5.96, 7.02, 15.36], [5.96, 9.83, 15.36], [3.97, 8.43, 16.77], [5.96, 5.62, 16.77], [3.97, 5.62, 16.77], [5.96, 9.83, 18.17], [5.96, 7.02, 18.17], [3.97, 5.62, 19.58], [5.96, 8.43, 19.58], [3.97, 8.43, 19.58], [5.95, 7.05, 21.01], [5.96, 9.83, 20.98], [3.96, 8.42, 22.49], [5.94, 5.66, 22.4], [3.99, 5.63, 22.36], [5.92, 9.82, 23.81], [5.92, 7.0, 23.94], [4.04, 5.54, 25.59], [5.99, 8.5, 25.35], [3.93, 8.39, 25.36], [5.7, 9.94, 26.61], [5.36, 5.06, 48.73], [0.05, 3.19, 48.9], [1.38, 5.07, 46.8], [4.03, 3.19, 46.68], [5.35, 5.07, 44.25], [0.05, 3.19, 44.25], [6.67, 1.32, 41.94], [4.02, 3.19, 41.94], [5.35, 5.07, 39.63], [2.7, 6.94, 39.63], [1.38, 5.07, 37.32], [4.02, 3.19, 37.32], [5.35, 5.07, 35.02], [0.05, 3.19, 35.02], [1.38, 5.07, 32.71], [4.02, 3.19, 32.71], [5.3, 5.09, 30.38], [2.75, 7.01, 30.45], [1.4, 5.32, 28.18], [3.89, 3.18, 28.32], [0.06, 8.81, 48.73], [2.7, 6.94, 48.9], [4.03, 8.81, 46.8], [6.68, 6.94, 46.68], [0.05, 8.81, 44.25], [2.7, 6.94, 44.25], [1.38, 5.07, 41.94], [6.67, 6.94, 41.94], [0.05, 8.81, 39.63], [5.35, 10.69, 39.63], [4.02, 8.81, 37.32], [6.67, 6.94, 37.32], [0.05, 8.81, 35.02], [2.7, 6.94, 35.02], [4.02, 8.81, 32.71], [6.67, 6.94, 32.71], [0.09, 8.86, 30.2], [5.41, 10.74, 30.38], [4.22, 8.95, 28.25], [6.57, 6.84, 27.95], [2.71, 1.32, 48.73], [5.35, 10.69, 48.9], [6.68, 1.32, 46.8], [1.38, 10.68, 46.68], [2.7, 1.32, 44.25], [5.35, 10.69, 44.25], [4.02, 8.81, 41.94], [1.38, 10.69, 41.94], [2.7, 1.32, 39.63], [0.05, 3.19, 39.63], [6.67, 1.32, 37.32], [1.38, 10.69, 37.32], [2.7, 1.32, 35.02], [5.35, 10.69, 35.02], [6.67, 1.32, 32.71], [1.38, 10.69, 32.71], [2.67, 1.27, 30.35], [7.97, 3.17, 30.34], [6.51, 1.75, 28.16], [1.56, 10.6, 27.9]], "largest_force_eV_per_A": 0.06}, "notes_on_the_results": {"warnings": ["KMgH₃'s bare levels, and so the dipole, are those of its partly filled plane, and may be far from a real surface's. So may the line-up, where the crystals hardly bond.", "Spin–orbit coupling may close or invert PbTe's gap, so its edges may be out by a few tenths of an eV.", "The joined cell has rearranged, moving an atom of H in KMgH₃ by 3.0 Å, and another search could end elsewhere.", "The comparison with measurements had no search of the whole zone, and took every spin–orbit shift from r²SCAN, so it doesn't test how the edges of PbTe are found here."]}, "run_times": ["structure search with the learned potential PET-MAD and D3 (200 atoms): 262 s on 16 vCPUs (Intel Xeon).", "r²SCAN+rVV10 potentials and edges of a bulk crystal in our DFT code, 2 runs (2 to 5 atoms): 7 to 8 s each on 16 vCPUs (AMD EPYC, Intel Xeon).", "HSE06 band edges of a bulk crystal in our DFT code, 2 runs (2 to 5 atoms): 4 to 7 s each on 16 vCPUs (AMD EPYC, Intel Xeon).", "r²SCAN+rVV10 relaxation of a slab in our DFT code, 3 runs (60 to 200 atoms): 29 to 919 s each on 16 vCPUs (AMD EPYC, Intel Xeon).", "r²SCAN+rVV10 single point of a slab in our DFT code, 3 runs (60 to 200 atoms): 59 to 242 s each on 16 vCPUs (AMD EPYC).", "HSE06 band edges of KMgH₃, at listed points and over the zone, in our DFT code (5 atoms): 9 s on 16 vCPUs (Intel Xeon).", "HSE06 band edges of PbTe, at listed points and over the zone, in our DFT code (2 atoms): 8 s on 16 vCPUs (AMD EPYC).", "HSE06 band edges of PbTe over the zone, without and with spin–orbit coupling, each started from r²SCAN, in our DFT code (2 atoms): 23 s on 16 vCPUs (Intel Xeon)."]}